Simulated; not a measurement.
{"series": "The size of Ru on a site of Al in crystals with a gap, at the charge -1", "what_changes": "the host", "about": "These values are gathered from the members' own records, and the series may have further members that aren't given here. A pair of members is compared in the methods that have both. The methods disagree on it if two put it in opposite orders, each by more than any stated margin, and it's otherwise too close to tell if one is within that margin. Signs are counted likewise. A percentage is null where the mean size is within the margin. Agreement between methods doesn't show that they're right.", "quantities": [{"quantity": "the relaxation volume with the Fermi level tied to the valence band's edge, in Å³", "methods_and_checks": ["Plane-wave PAW DFT, from supercells' stresses, with each method on its own lattice. Against measurements, and as a share of their mean size, HSE06 missed the volumes of 12 dopants in Si, Ge, GaAs and diamond by 20% on average, the pressure shifts of 16 levels in Si, Ge, GaAs and InP by 19%, and the traceless dipoles of 6 defects in Si and diamond by 26%, with every clear sign right. Most of those levels' shifts are largely the band's own. No other host was checked, and so no oxide or nitride."], "members": [{"member": "wurtzite AlN", "HSE06": 6.5, "DD-r²SCAN": 6.9, "r²SCAN": 6.5}, {"member": "α-Al2O3", "HSE06": 7.9, "DD-r²SCAN": 8.1, "r²SCAN": 8.1}], "agreement": {"margin": 0.7, "all methods": {"on_each_member's_sign": {"agree": 2, "disagree": 0}, "on_each_pair's_order": {"agree": 1, "disagree": 0}}, "DD-r²SCAN against HSE06": {"on_each_member's_sign": {"agree": 2, "disagree": 0}, "on_each_pair's_order": {"agree": 1, "disagree": 0}, "mean_difference": 0.3, "mean_absolute_difference_as_percent_of_the_mean_size": 4.2, "mean_absolute_difference_in_changes_between_members_as_percent_of_their_mean_size": 14.3}, "r²SCAN against HSE06": {"on_each_member's_sign": {"agree": 2, "disagree": 0}, "on_each_pair's_order": {"agree": 1, "disagree": 0}, "mean_difference": 0.1, "mean_absolute_difference_as_percent_of_the_mean_size": 1.4, "mean_absolute_difference_in_changes_between_members_as_percent_of_their_mean_size": 14.3}}}]}